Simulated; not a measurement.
{"material": "Cmc2₁ BaMgF₄(010) on Cmcm CaPtO₃(110)", "family": "junctions of semiconductors and insulators", "design": {"substrate": "CaPtO3", "film": "BaMgF4", "fit": 1}, "method": "One abrupt interface between two stoichiometric slabs in vacuum, at 0 K, with the film strained to the substrate. Indices are on the axes of each space group's standard setting. Each crystal was relaxed beforehand in r²SCAN+rVV10 in VASP. The learned potential PET-MAD ranked its faces and endings, and with D3 chose the arrangement, and but for magnetic metals and some other magnets set the film's thinning and inner displacements and each slab's far face, which DFT holds as they are. r²SCAN+rVV10 in our DFT code (PAW, 480 eV, dipole correction) relaxed up to 6 Å on each side of the interface, and the same atoms of each slab alone, for up to three pairs of endings. The values are those of the pair with the highest work of separation less the cost of its two cuts, which is the potential's less what the bare slabs gain in DFT. Band edges are those of the unstrained bulk crystals in HSE06, plus any spin–orbit shift from r²SCAN in VASP, lined up by the atoms' potentials in each slab's middle, and followed to the interface along any field there.", "check_against_measurements": {"summary": "The valence offsets were compared with published measurements on 103 pairs, whatever face was measured, and the conduction offsets on 40, many of them derived from measured gaps. They were 0.91 and 0.93 eV off (root mean square). Half of the valence offsets were within 0.38 eV, but 19 missed by over 1 eV, and the worst by 3.9 eV. Sorted afterwards, those with a face that is said to be made neutral by a partly filled plane, or with a warning of a field, did no better than predicting no change, and those with a gap of over 6 eV were about 1.2 eV off. The work and the dipole are unchecked. About a fifth of the library was added after this comparison: most of its magnets, ordered alloys and semimetals, every crystal of over 24 atoms, and those with Pr, Nd or a noble gas.", "properties": {"valence offset": {"bar": "missed, with a mean error in a change of 0.92 eV, against a bar of 0.35 and 1.76 for predicting no change", "least_change_taken_as_resolved": "0.95 eV"}, "conduction offset": {"bar": "missed, with a mean error in a change of 0.70 eV, against a bar of 0.35 and 1.42 for predicting no change", "least_change_taken_as_resolved": "0.95 eV"}}}, "known_limit": "Our DFT code often warns that a k-mesh, which is shifted off Γ, lacks the crystal's symmetry. For 107 bulk crystals with that warning, the HSE06 gaps were within 0.1 eV of VASP's. Its effect on the slabs is untested.", "warnings": ["Nothing tests how far the two crystals would react in time, or whether this interface could be grown. Other faces, endings or oxygen contents can give very different values."], "caution": "Some of these results are doubtful; see the notes after them.", "substrate": {"formula": "CaPtO3", "space_group": "Cmcm", "lattice_lengths_A": [3.142, 9.849, 7.357], "face": "(110)", "cells_in_the_ending": 1, "outer_planes_before_relaxing": "O₂, Ca at 0.4 Å, Pt₂O at 1.0 Å, O at 1.4 Å", "on_the_relaxed_bare_face": "each element's outermost atom lies at a depth of 0.0 Å for O, 0.4 Å for Ca and 1.1 Å for Pt", "hse06_gap_eV": 3.11, "r2scan_rvv10_gap_without_spin_orbit_coupling_eV": 1.64, "spin_orbit_coupling_included": true, "bare_ionisation_energy_eV": 6.28, "bare_electron_affinity_eV": 3.17}, "film": {"formula": "BaMgF4", "space_group": "Cmc2_1", "lattice_lengths_A": [4.108, 14.245, 5.765], "face": "(010)", "cells_in_the_ending": 1, "outer_planes_before_relaxing": "F, F at 0.4 Å, Ba at 0.7 Å, MgF at 1.6 Å", "on_the_relaxed_bare_face": "each element's outermost atom lies at a depth of 0.0 Å for F, 0.9 Å for Ba and 1.4 Å for Mg", "note": "The lattice lengths are the unstrained crystal's, and the bare levels the strained film's.", "hse06_gap_eV": 9.46, "r2scan_rvv10_gap_without_spin_orbit_coupling_eV": 8.11, "spin_orbit_coupling_included": true, "bare_ionisation_energy_eV": 9.89, "bare_electron_affinity_eV": 0.43}, "fit": "3 cells of BaMgF₄(010) on 2 of CaPtO₃(110), with [10-1] along [001], in 76.1 Å² and 268 atoms; the film is strained by +4.1% and +2.9% in the plane and −2.2% along its normal", "values": {"valence_offset_eV": -4.23, "conduction_offset_eV": 2.13, "work_of_separation_J_per_m2": 1.02, "shortest_distance_across_A": 2.0, "interface_dipole_eV": -0.62, "alignment": "straddling (type I), with the lower conduction edge in CaPtO₃ and the higher valence edge in CaPtO₃"}, "standard_errors": {}, "definitions": {"valence_offset_eV": "The film's valence edge less the substrate's.", "conduction_offset_eV": "The film's conduction edge less the substrate's.", "work_of_separation_J_per_m2": "The energy to part the interface into two relaxed slabs, with the film still strained.", "shortest_distance_across_A": "The shortest distance between an atom of the substrate and one of the film.", "interface_dipole_eV": "How far joining raises the film's levels against the substrate's, from where a common vacuum level puts them."}, "search": ["the learned potential PET-MAD, with D3's dispersion, relaxed 48 placings of 2 pairs of endings, and has a work of separation of 1.07 J/m² for this one", "CaPtO₃ ends, before relaxing and in one cell of its face, in O₂, Ca at 0.4 Å, Pt₂O at 1.0 Å, O at 1.4 Å", "BaMgF₄ ends, before relaxing and in one cell of its face, in F, F at 0.4 Å, Ba at 0.7 Å, MgF at 1.6 Å"], "other_endings": ["in the same DFT with CaPtO₃ ending in O, O at 0.8 Å, Ca at 1.1 Å, Pt₂O at 1.8 Å (the cut goes through a plane of O₂, and leaves it partly filled, with O), which ranks 0.22 J/m² behind: valence offset −3.17 eV, conduction offset +3.18 eV, dipole −0.03 eV and work of separation 0.96 J/m², with a bare ionisation energy of 6.75 eV for CaPtO₃ and F–Ca nearest across (its joined cell's furthest atom, of Ca, moved 0.84 Å; less sure, for states deep in a bare slab's gap)"], "bonding": "shortest distance across 2.00 Å (Mg–O, the film's atom first); contacts within 1.17 times their covalent radii and 0.7 Å of both atoms' shortest: Mg–O 1.3 per nm² at 2.00 Å, F–Pt 3.9 per nm² at 2.05–2.20 Å, F–Ca 5.3 per nm² at 2.20–2.45 Å, Ba–O 5.3 per nm² at 2.49–2.78 Å", "structure": {"cell_A": [[0.0, 7.357, 0.0], [-10.338, 0.0, 0.0], [0.0, 0.0, 57.6]], "symbols": "O O Ca O Pt Pt O Ca O O O O Ca O Pt Pt O Ca O O O O Ca O Pt Pt O Ca O O O O Ca O Pt Pt O Ca O O O O Ca O Pt Pt O Ca O O O O Ca O Pt Pt O Ca O O O O Ca O Pt Pt O Ca O O O O Ca O Pt Pt O Ca O O O O Ca O Pt Pt O Ca O O O O Ca O Pt Pt O Ca O O O O Ca O Pt Pt O Ca O O O O Ca O Pt Pt O Ca O O O O Ca O Pt Pt O Ca O O O O Ca O Pt Pt O Ca O O O O Ca O Pt Pt O Ca O O O O Ca O Pt Pt O Ca O O F F Ba Mg F F F F Mg Ba F F F F Ba Mg F F F F Mg Ba F F F F Ba Mg F F F F Mg Ba F F F F Ba Mg F F F F Mg Ba F F F F Ba Mg F F F F Mg Ba F F F F Ba Mg F F F F Mg Ba F F F F Ba Mg F F F F Mg Ba F F F F Ba Mg F F F F Mg Ba F F F F Ba Mg F F F F Mg Ba F F", "substrate_atoms": 160, "positions_from_the_learned_potential_A": [[-1.87, 7.21, 6.74], [-1.87, 3.85, 6.74], [-0.74, 1.85, 7.16], [-3.98, 5.52, 7.45], [-3.35, 3.72, 7.91], [-3.35, 7.33, 7.91], [-2.69, 1.85, 8.21], [-0.92, 5.53, 8.18], [-0.05, 0.32, 8.95], [-0.05, 3.36, 8.95], [-2.92, 7.06, 9.83], [-2.92, 3.98, 9.84], [-1.7, 1.84, 10.2], [-0.19, 5.52, 10.51], [-4.61, 3.68, 10.87], [-4.61, 7.36, 10.87], [-3.84, 1.84, 11.15], [-2.2, 5.52, 11.57], [-1.13, 0.35, 11.99], [-1.13, 3.33, 11.99], [-3.88, 7.01, 12.76], [-3.88, 4.03, 12.76], [-2.73, 1.84, 13.12], [-1.17, 5.52, 13.62], [-0.39, 3.68, 13.87], [-0.39, 0.0, 13.87], [-4.78, 1.84, 14.12], [-3.23, 5.52, 14.61], [-2.08, 0.35, 14.98], [-2.08, 3.33, 14.98], [-4.83, 7.01, 15.75], [-4.83, 4.03, 15.75], [-3.68, 1.84, 16.12], [-2.13, 5.52, 16.61], [-1.35, 3.68, 16.86], [-1.35, 0.0, 16.86], [-0.57, 1.84, 17.11], [-4.18, 5.52, 17.61], [-3.04, 0.35, 17.97], [-3.04, 3.33, 17.97], [-0.62, 7.01, 18.75], [-0.62, 4.03, 18.75], [-4.64, 1.84, 19.11], [-3.08, 5.52, 19.61], [-2.3, 3.68, 19.86], [-2.3, 0.0, 19.86], [-1.52, 1.84, 20.1], [-5.14, 5.52, 20.6], [-3.99, 0.35, 20.97], [-3.99, 3.33, 20.97], [-1.57, 7.01, 21.74], [-1.57, 4.03, 21.74], [-0.42, 1.84, 22.1], [-4.04, 5.52, 22.6], [-3.26, 3.68, 22.85], [-3.26, 0.0, 22.85], [-2.48, 1.84, 23.1], [-0.92, 5.52, 23.59], [-4.95, 0.35, 23.96], [-4.95, 3.33, 23.96], [-2.52, 7.03, 24.73], [-2.54, 4.01, 24.74], [-1.41, 1.85, 25.13], [-4.99, 5.52, 25.59], [-4.22, 3.68, 25.86], [-4.2, 0.0, 25.83], [-3.45, 1.84, 26.16], [-1.9, 5.5, 26.58], [-0.67, 0.31, 26.91], [-0.7, 3.34, 27.02], [-3.47, 7.02, 27.69], [-3.49, 4.03, 27.72], [-2.46, 1.9, 28.32], [-0.76, 5.57, 28.53], [-5.21, 3.66, 28.86], [-5.22, 7.34, 28.75], [-4.55, 1.81, 29.25], [-2.74, 5.59, 29.62], [-1.66, 0.31, 29.83], [-1.72, 3.49, 29.81], [-7.04, 7.21, 6.74], [-7.04, 3.85, 6.74], [-5.91, 1.85, 7.16], [-9.15, 5.52, 7.45], [-8.52, 3.72, 7.91], [-8.52, 7.33, 7.91], [-7.86, 1.85, 8.21], [-6.09, 5.53, 8.18], [-5.22, 0.32, 8.95], [-5.22, 3.36, 8.95], [-8.09, 7.06, 9.83], [-8.09, 3.98, 9.84], [-6.87, 1.84, 10.2], [-5.36, 5.52, 10.51], [-9.78, 3.68, 10.87], [-9.78, 7.36, 10.87], [-9.01, 1.84, 11.15], [-7.37, 5.52, 11.57], [-6.3, 0.35, 11.99], [-6.3, 3.33, 11.99], [-9.04, 7.01, 12.76], [-9.04, 4.03, 12.76], [-7.9, 1.84, 13.12], [-6.34, 5.52, 13.62], [-5.56, 3.68, 13.87], [-5.56, 0.0, 13.87], [-9.95, 1.84, 14.12], [-8.4, 5.52, 14.61], [-7.25, 0.35, 14.98], [-7.25, 3.33, 14.98], [-10.0, 7.01, 15.75], [-10.0, 4.03, 15.75], [-8.85, 1.84, 16.12], [-7.3, 5.52, 16.61], [-6.52, 3.68, 16.86], [-6.52, 0.0, 16.86], [-5.74, 1.84, 17.11], [-9.35, 5.52, 17.61], [-8.21, 0.35, 17.97], [-8.21, 3.33, 17.97], [-5.78, 7.01, 18.75], [-5.78, 4.03, 18.75], [-9.81, 1.84, 19.11], [-8.25, 5.52, 19.61], [-7.47, 3.68, 19.86], [-7.47, 0.0, 19.86], [-6.69, 1.84, 20.1], [-10.31, 5.52, 20.6], [-9.16, 0.35, 20.97], [-9.16, 3.33, 20.97], [-6.74, 7.01, 21.74], [-6.74, 4.03, 21.74], [-5.59, 1.84, 22.1], [-9.21, 5.52, 22.6], [-8.43, 3.68, 22.85], [-8.43, 0.0, 22.85], [-7.65, 1.84, 23.1], [-6.09, 5.52, 23.59], [-10.12, 0.35, 23.96], [-10.12, 3.33, 23.96], [-7.68, 7.02, 24.72], [-7.7, 4.01, 24.74], [-6.57, 1.84, 25.12], [-10.14, 5.51, 25.58], [-9.38, 3.67, 25.85], [-9.35, 7.35, 25.82], [-8.61, 1.83, 26.12], [-7.08, 5.53, 26.59], [-5.9, 0.34, 26.93], [-5.88, 3.37, 27.02], [-8.64, 7.03, 27.7], [-8.62, 4.03, 27.71], [-7.63, 1.85, 28.22], [-5.96, 5.5, 28.58], [-0.01, 3.72, 28.85], [-0.09, 0.09, 28.79], [-9.69, 1.87, 29.26], [-7.96, 5.53, 29.64], [-6.87, 0.33, 29.81], [-6.87, 3.39, 29.91], [-7.61, 6.52, 50.86], [-9.33, 4.08, 50.4], [-6.72, 4.12, 50.0], [-6.85, 0.25, 49.44], [-5.18, 6.3, 49.23], [-7.89, 6.11, 48.39], [-9.65, 3.61, 47.79], [-6.92, 3.81, 47.07], [-8.6, 5.1, 46.89], [-5.03, 6.52, 46.07], [-7.7, 6.39, 45.75], [-9.29, 4.13, 45.34], [-5.85, 5.36, 43.89], [-0.81, 5.16, 43.48], [-8.48, 5.29, 43.16], [-5.16, 6.33, 42.35], [-6.93, 0.14, 42.19], [-6.21, 4.84, 41.46], [-7.93, 2.39, 40.81], [-8.65, 5.04, 40.08], [-6.88, 3.88, 39.92], [-6.75, 0.39, 39.1], [-5.98, 5.17, 38.78], [-0.67, 5.36, 38.38], [-7.57, 6.58, 36.93], [-9.43, 3.94, 36.52], [-6.75, 4.09, 36.23], [-6.99, 0.24, 35.44], [-5.45, 6.39, 35.19], [-8.04, 6.22, 34.48], [-9.7, 3.44, 33.69], [-0.25, 5.94, 33.45], [-8.86, 5.12, 33.1], [-8.19, 1.76, 31.66], [-8.03, 6.23, 31.8], [-9.59, 4.19, 30.83], [-0.72, 1.61, 50.86], [-2.43, 6.53, 50.4], [-10.16, 6.57, 50.0], [-10.29, 2.7, 49.44], [-8.63, 1.39, 49.23], [-1.0, 1.21, 48.39], [-2.76, 6.06, 47.79], [-0.03, 6.26, 47.07], [-1.71, 0.2, 46.89], [-8.48, 1.61, 46.07], [-0.81, 1.49, 45.75], [-2.4, 6.59, 45.34], [-9.29, 0.45, 43.89], [-4.26, 0.26, 43.48], [-1.58, 0.39, 43.16], [-8.61, 1.42, 42.35], [-0.04, 2.59, 42.19], [-9.65, 7.29, 41.46], [-1.04, 4.84, 40.81], [-1.76, 0.13, 40.08], [-10.33, 6.33, 39.92], [-10.2, 2.84, 39.1], [-9.43, 0.26, 38.78], [-4.12, 0.45, 38.38], [-0.68, 1.68, 36.93], [-2.53, 6.39, 36.52], [-10.23, 6.54, 36.24], [-10.3, 2.61, 35.37], [-8.57, 1.44, 35.29], [-1.18, 1.21, 34.47], [-3.02, 6.47, 34.07], [-3.11, 1.27, 32.33], [-1.65, 7.26, 32.83], [-1.6, 3.36, 32.33], [-0.26, 1.05, 32.09], [-2.41, 5.74, 31.79], [-4.17, 4.07, 50.86], [-5.88, 1.63, 50.4], [-3.27, 1.67, 50.0], [-3.4, 5.15, 49.44], [-1.74, 3.84, 49.23], [-4.45, 3.66, 48.39], [-6.21, 1.16, 47.79], [-3.48, 1.36, 47.07], [-5.16, 2.65, 46.89], [-1.58, 4.07, 46.07], [-4.26, 3.94, 45.75], [-5.84, 1.68, 45.34], [-2.4, 2.91, 43.89], [-7.7, 2.71, 43.48], [-5.03, 2.84, 43.16], [-1.72, 3.88, 42.35], [-3.48, 5.04, 42.19], [-2.76, 2.39, 41.46], [-4.48, 7.29, 40.81], [-5.2, 2.59, 40.08], [-3.44, 1.42, 39.92], [-3.31, 5.29, 39.1], [-2.53, 2.71, 38.78], [-7.56, 2.91, 38.38], [-4.12, 4.13, 36.93], [-5.98, 1.49, 36.52], [-3.3, 1.57, 36.16], [-3.26, 5.06, 35.39], [-1.67, 3.84, 35.29], [-4.23, 3.86, 34.22], [-5.84, 1.06, 32.66], [-7.24, 3.99, 33.23], [-4.67, 1.62, 31.23], [-5.34, 5.69, 32.64], [-4.4, 3.75, 30.9], [-4.42, 7.0, 30.61]], "relaxed_positions_A": [[-1.87, 7.21, 6.74], [-1.87, 3.85, 6.74], [-0.74, 1.85, 7.16], [-3.98, 5.52, 7.45], [-3.35, 3.72, 7.91], [-3.35, 7.33, 7.91], [-2.69, 1.85, 8.21], [-0.92, 5.53, 8.18], [-0.05, 0.32, 8.95], [-0.05, 3.36, 8.95], [-2.92, 7.06, 9.83], [-2.92, 3.98, 9.84], [-1.7, 1.84, 10.2], [-0.19, 5.52, 10.51], [-4.61, 3.68, 10.87], [-4.61, 7.36, 10.87], [-3.84, 1.84, 11.15], [-2.2, 5.52, 11.57], [-1.13, 0.35, 11.99], [-1.13, 3.33, 11.99], [-3.88, 7.01, 12.76], [-3.88, 4.03, 12.76], [-2.73, 1.84, 13.12], [-1.17, 5.52, 13.62], [-0.39, 3.68, 13.87], [-0.39, 0.0, 13.87], [-4.78, 1.84, 14.12], [-3.23, 5.52, 14.61], [-2.08, 0.35, 14.98], [-2.08, 3.33, 14.98], [-4.83, 7.01, 15.75], [-4.83, 4.03, 15.75], [-3.68, 1.84, 16.12], [-2.13, 5.52, 16.61], [-1.35, 3.68, 16.86], [-1.35, 0.0, 16.86], [-0.57, 1.84, 17.11], [-4.18, 5.52, 17.61], [-3.04, 0.35, 17.97], [-3.04, 3.33, 17.97], [-0.62, 7.01, 18.75], [-0.62, 4.03, 18.75], [-4.64, 1.84, 19.11], [-3.08, 5.52, 19.61], [-2.3, 3.68, 19.86], [-2.3, 0.0, 19.86], [-1.52, 1.84, 20.1], [-5.14, 5.52, 20.6], [-3.99, 0.35, 20.97], [-3.99, 3.33, 20.97], [-1.57, 7.01, 21.74], [-1.57, 4.03, 21.74], [-0.42, 1.84, 22.1], [-4.04, 5.52, 22.6], [-3.26, 3.68, 22.85], [-3.26, 0.0, 22.85], [-2.48, 1.84, 23.1], [-0.92, 5.52, 23.59], [-4.95, 0.35, 23.96], [-4.95, 3.33, 23.96], [-2.52, 7.02, 24.73], [-2.54, 4.02, 24.74], [-1.41, 1.85, 25.11], [-5.0, 5.52, 25.59], [-4.22, 3.68, 25.85], [-4.2, 0.01, 25.83], [-3.43, 1.84, 26.15], [-1.9, 5.5, 26.57], [-0.66, 0.32, 26.88], [-0.68, 3.33, 27.02], [-3.46, 7.01, 27.68], [-3.48, 4.03, 27.71], [-2.44, 1.9, 28.29], [-0.75, 5.57, 28.5], [-5.2, 3.68, 28.85], [-5.21, 7.35, 28.74], [-4.52, 1.82, 29.23], [-2.73, 5.58, 29.58], [-1.63, 0.3, 29.8], [-1.7, 3.48, 29.79], [-7.04, 7.21, 6.74], [-7.04, 3.85, 6.74], [-5.91, 1.85, 7.16], [-9.15, 5.52, 7.45], [-8.52, 3.72, 7.91], [-8.52, 7.33, 7.91], [-7.86, 1.85, 8.21], [-6.09, 5.53, 8.18], [-5.22, 0.32, 8.95], [-5.22, 3.36, 8.95], [-8.09, 7.06, 9.83], [-8.09, 3.98, 9.84], [-6.87, 1.84, 10.2], [-5.36, 5.52, 10.51], [-9.78, 3.68, 10.87], [-9.78, 7.36, 10.87], [-9.01, 1.84, 11.15], [-7.37, 5.52, 11.57], [-6.3, 0.35, 11.99], [-6.3, 3.33, 11.99], [-9.04, 7.01, 12.76], [-9.04, 4.03, 12.76], [-7.9, 1.84, 13.12], [-6.34, 5.52, 13.62], [-5.56, 3.68, 13.87], [-5.56, 0.0, 13.87], [-9.95, 1.84, 14.12], [-8.4, 5.52, 14.61], [-7.25, 0.35, 14.98], [-7.25, 3.33, 14.98], [-10.0, 7.01, 15.75], [-10.0, 4.03, 15.75], [-8.85, 1.84, 16.12], [-7.3, 5.52, 16.61], [-6.52, 3.68, 16.86], [-6.52, 0.0, 16.86], [-5.74, 1.84, 17.11], [-9.35, 5.52, 17.61], [-8.21, 0.35, 17.97], [-8.21, 3.33, 17.97], [-5.78, 7.01, 18.75], [-5.78, 4.03, 18.75], [-9.81, 1.84, 19.11], [-8.25, 5.52, 19.61], [-7.47, 3.68, 19.86], [-7.47, 0.0, 19.86], [-6.69, 1.84, 20.1], [-10.31, 5.52, 20.6], [-9.16, 0.35, 20.97], [-9.16, 3.33, 20.97], [-6.74, 7.01, 21.74], [-6.74, 4.03, 21.74], [-5.59, 1.84, 22.1], [-9.21, 5.52, 22.6], [-8.43, 3.68, 22.85], [-8.43, 0.0, 22.85], [-7.65, 1.84, 23.1], [-6.09, 5.52, 23.59], [-10.12, 0.35, 23.96], [-10.12, 3.33, 23.96], [-7.67, 7.01, 24.71], [-7.7, 4.02, 24.73], [-6.56, 1.84, 25.1], [-10.15, 5.51, 25.58], [-9.37, 3.68, 25.85], [-9.35, 7.35, 25.82], [-8.59, 1.84, 26.11], [-7.08, 5.53, 26.58], [-5.89, 0.35, 26.92], [-5.87, 3.37, 27.01], [-8.62, 7.03, 27.68], [-8.6, 4.04, 27.7], [-7.6, 1.87, 28.2], [-5.95, 5.51, 28.56], [0.0, 3.73, 28.83], [-0.07, 0.08, 28.77], [-9.66, 1.88, 29.24], [-7.96, 5.57, 29.6], [-6.82, 0.36, 29.83], [-6.84, 3.4, 29.93], [-7.64, 6.51, 50.8], [-9.36, 4.07, 50.33], [-6.75, 4.1, 49.93], [-6.88, 0.23, 49.37], [-5.21, 6.28, 49.17], [-7.92, 6.1, 48.33], [-9.68, 3.6, 47.72], [-6.95, 3.8, 47.01], [-8.63, 5.09, 46.82], [-5.06, 6.51, 46.0], [-7.73, 6.38, 45.68], [-9.32, 4.12, 45.27], [-5.87, 5.35, 43.82], [-0.84, 5.15, 43.42], [-8.51, 5.28, 43.09], [-5.19, 6.32, 42.28], [-6.96, 0.12, 42.12], [-6.24, 4.83, 41.39], [-7.96, 2.37, 40.74], [-8.68, 5.03, 40.01], [-6.91, 3.86, 39.85], [-6.78, 0.37, 39.04], [-6.01, 5.15, 38.72], [-0.7, 5.35, 38.31], [-7.6, 6.57, 36.86], [-9.46, 3.93, 36.45], [-6.79, 4.07, 36.13], [-7.02, 0.22, 35.36], [-5.48, 6.34, 35.15], [-8.08, 6.19, 34.41], [-9.74, 3.42, 33.63], [-0.29, 5.93, 33.43], [-8.91, 5.1, 33.0], [-8.22, 1.76, 31.62], [-8.03, 6.25, 31.77], [-9.58, 4.23, 30.84], [-0.75, 1.6, 50.8], [-2.46, 6.52, 50.33], [-10.19, 6.56, 49.93], [-10.32, 2.68, 49.37], [-8.66, 1.38, 49.17], [-1.03, 1.19, 48.33], [-2.79, 6.05, 47.72], [-0.06, 6.25, 47.01], [-1.74, 0.18, 46.82], [-8.51, 1.6, 46.0], [-0.84, 1.48, 45.68], [-2.43, 6.57, 45.27], [-9.32, 0.44, 43.82], [-4.29, 0.25, 43.42], [-1.61, 0.37, 43.09], [-8.64, 1.41, 42.28], [-0.07, 2.58, 42.12], [-9.68, 7.28, 41.39], [-1.07, 4.83, 40.74], [-1.79, 0.12, 40.01], [-10.36, 6.32, 39.85], [-10.23, 2.83, 39.04], [-9.46, 0.25, 38.72], [-4.15, 0.44, 38.31], [-0.71, 1.67, 36.86], [-2.56, 6.38, 36.45], [-10.26, 6.53, 36.15], [-10.33, 2.6, 35.3], [-8.6, 1.42, 35.23], [-1.22, 1.19, 34.44], [-3.08, 6.47, 34.01], [-3.15, 1.27, 32.29], [-1.68, 7.25, 32.79], [-1.65, 3.34, 32.28], [-0.28, 1.04, 32.09], [-2.41, 5.74, 31.75], [-4.2, 4.05, 50.8], [-5.91, 1.62, 50.33], [-3.3, 1.65, 49.93], [-3.43, 5.14, 49.37], [-1.77, 3.83, 49.17], [-4.48, 3.64, 48.33], [-6.24, 1.14, 47.72], [-3.51, 1.35, 47.01], [-5.19, 2.64, 46.82], [-1.61, 4.05, 46.0], [-4.29, 3.93, 45.68], [-5.87, 1.67, 45.27], [-2.43, 2.89, 43.82], [-7.73, 2.7, 43.42], [-5.06, 2.83, 43.09], [-1.75, 3.86, 42.28], [-3.51, 5.03, 42.12], [-2.79, 2.37, 41.39], [-4.51, 7.28, 40.74], [-5.23, 2.57, 40.01], [-3.47, 1.41, 39.85], [-3.34, 5.28, 39.04], [-2.56, 2.7, 38.72], [-7.59, 2.89, 38.31], [-4.15, 4.12, 36.86], [-6.01, 1.47, 36.45], [-3.33, 1.55, 36.08], [-3.31, 5.06, 35.32], [-1.71, 3.83, 35.24], [-4.26, 3.84, 34.16], [-5.88, 1.04, 32.7], [-7.28, 3.97, 33.2], [-4.74, 1.61, 31.21], [-5.38, 5.66, 32.57], [-4.37, 3.75, 30.89], [-4.41, 6.99, 30.59]], "largest_force_eV_per_A": 0.028}, "notes_on_the_results": {"warnings": ["Alone, the slab of CaPtO₃ has states deep in its gap, as a face that isn't fully reconstructed does. Its bare levels, the dipole and the work may therefore be far from a real surface's, and so may the line-up where the crystals hardly bond.", "In the slab of BaMgF₄, the elements' potentials have shifted from the bulk's by amounts that differ by 0.26 eV, and their mean places its edges.", "The joined cell has rearranged, moving an atom of F in BaMgF₄ by 2.6 Å, and another search could end elsewhere."]}, "run_times": ["structure search with the learned potential PET-MAD and D3 (268 atoms): 1,014 s on 16 vCPUs (AMD EPYC).", "r²SCAN+rVV10 potentials and edges of a bulk crystal in our DFT code, 2 runs (10 to 12 atoms): 5 to 6 s each on 16 vCPUs (AMD EPYC).", "HSE06 band edges of a bulk crystal in our DFT code, 2 runs (10 to 12 atoms): 6 to 13 s each on 16 vCPUs (AMD EPYC).", "r²SCAN+rVV10 relaxation of a slab in our DFT code, 5 runs (108 to 268 atoms): 57 to 1,422 s each on 16 vCPUs (AMD EPYC, Intel Xeon).", "r²SCAN+rVV10 single point of a slab in our DFT code, 5 runs (108 to 268 atoms): 48 to 790 s each on 16 vCPUs (AMD EPYC, Intel Xeon)."]}